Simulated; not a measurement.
{"formula": "SrSn3I8", "space_group": "R-3m", "property": "orbital make-up of the electronic states", "method": {"name": "r²SCAN+rVV10, with Löwdin's projections of the states", "program": "our DFT code", "known_error": "In our tests on 61 crystals, our DFT code and VASP agreed within 0.05 eV on a centre and 1 point on a share nine times in ten, but another choice of orbitals often changes a share by 10 to 60% of itself, and typically moves a centre by 0.1 eV, or by 0.3 for an early metal's d and 0.7 for a metal's p."}, "notes": ["Our DFT code projects the states on free atoms' orbitals, made orthogonal by Löwdin's method, and our own script averages over energy, so counts and shares are approximate.", "A shell's centre is the mean energy of the middle 80% of its filled states, over all its element's atoms, and its marks are the means around their 10% and 90% points. Its count includes its share of the bonds, so a formally empty shell has one too.", "Energies are from the valence-band top, and states are counted down to −17 eV. A shell may have gaps between its marks, so its centre is a mean and needn't be a level. Weight in a distant band can pull a mark far out, and the centre too.", "The shares of the highest filled and the lowest empty state are means over any states that are degenerate with them. Those within 0.3 eV can differ, since a flatter band nearby can outweigh that state.", "The rest of the states lies in shells that aren't named, such as most elements' outer s, or in no orbital, as between the atoms. Most metals' empty p shells aren't projected on, so their neighbours' counts and shares take in part of that weight.", "The empty d shell of Sr is projected on for the shares, and not for the counts.", "The d shell of Sr is wide enough to take in part of the neighbours' states, so its weight in the filled states can be too high.", "These states are calculated without spin–orbit coupling, which would split I 5p and Sn 5p.", "The remaining notes are on the crystal's structure and ground state.", "The gap of a halide in r²SCAN+rVV10 is typically 25 to 35% too narrow, by our tests.", "With spin–orbit coupling a gap in r²SCAN+rVV10 is usually too narrow, so it needn't be nearer the real one than the gap without."], "values": {"filled_shells": {"Sn 5s": {"electrons_per_atom": 2.0, "centre_eV": -5.35, "lower_mark_eV": -7.5, "upper_mark_eV": -0.3}, "Sn 5p": {"electrons_per_atom": 1.7, "centre_eV": null, "lower_mark_eV": null, "upper_mark_eV": -2.0}, "I 5p": {"electrons_per_atom": 5.3, "centre_eV": -2.0, "lower_mark_eV": -3.5, "upper_mark_eV": -0.8}}, "shares_within_0.3_eV_of_the_valence_band_top_percent": {"I 5p": 73, "Sn 5s": 23, "Sr 4d": 1, "Sn 5p": 1, "the rest": 1}, "shares_within_0.3_eV_of_the_conduction_band_bottom_percent": {"Sn 5p": 75, "I 5p": 12, "the rest": 13}, "shares_of_the_highest_filled_state_percent": {"I 5p": 76, "Sn 5s": 22, "Sn 5p": 1, "the rest": 1}, "shares_of_the_lowest_empty_state_percent": {"Sn 5p": 78, "I 5p": 7, "the rest": 15}}, "structure": {"cell": {"a": 9.108, "c": 21.103}, "sites": [["Sr", "3a", 0, 0, 0], ["Sn", "9e", 0.5, 0, 0], ["I", "6c", 0, 0, 0.2466], ["I", "18h", 0.1631, 0.8369, 0.5795]], "relaxed_in": "r²SCAN+rVV10", "starting_structure": "a guess, made by putting other elements into another crystal's structure, and relaxing or resizing it with learned potentials"}, "ground_state": {"method": "r²SCAN+rVV10", "program": "our DFT code", "energy_above_hull_meV_per_atom": 7, "magnetic_order": "none"}, "notes_on_the_results": {"notes": ["Part of Sn 5p lies far down, among the s bands, which pull its lower mark down to −11.0 eV, and can pull its centre too, which comes out at −3.55 eV, so neither is given as a value."]}, "run_times": {"this_property": ["Our DFT code, r²SCAN+rVV10 single point with density of states, 2 runs (12 atoms, 4×4×4 k-mesh, 8×8×8 k-mesh for the density of states): 46 to 64 s each on 16 vCPUs (Intel Xeon).", "Of these, the runs added for the analysis of the shells (methods run: r²SCAN+rVV10) used 17 vCPU-minutes.", "Of these, the runs added for the analysis of the band edges (methods run: r²SCAN+rVV10) used 12 vCPU-minutes.", "A calculation may also rest on runs that weren't added for it."]}}